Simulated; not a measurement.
{"reaction": "Rh(cod)Cp + H → Rh(cyclo[CH2CH2CHCHCH2CHCHCH])Cp + H2", "what": "Abstraction in the gas: H takes H from C.", "abbreviations": {"cod": "1,5-cyclooctadiene, C8H12", "Cp": "cyclopentadienyl, C5H5"}, "about": "One reaction of two uncharged molecules in the gas. The first is a precursor for atomic layer or chemical vapour deposition, a fragment of one or the product of its earlier exchanges, and the other a co-reactant, etchant, by-product or radical that it may meet. Such reactions run where doses overlap, and are only analogues of those on a surface. The reaction was listed by rule, so the same pair may react faster in another way, and its molecules may never have been made. Each is taken as a monomer, though some, such as BH3 and many of Al's, dimerise. Formulas show which atoms are joined, and no multiple bonds.", "method": {"program": "PySCF 2.15.1, in Gaussian basis sets with density fitting. Elements beyond Kr have scalar-relativistic core potentials, and lighter ones no relativity.", "search": "The learned potential OrbMol-v2 searched each molecule's shapes, conformers and spins. It sought the path from random guesses with the bonds half made, and by drawing the free molecules together, and followed each saddle down on both sides. Isomers of one complex are taken to interconvert freely.", "structures": "The lowest few forms of each molecule and the lowest path's saddles were relaxed in ωB97X-D3(BJ), in def2-TZVP with def2-SVP on C and H. So were that path's intermediates, and the reactants' complex and the deepest one where the potential binds them by over 34 kJ/mol, in one whole spin. That functional also gave the harmonic vibrations (by finite differences), the dipoles, the Mayer bond orders and the Hirshfeld charges, whose free atoms are spherical, spin-restricted Hartree–Fock ones.", "energies": "Single points on those structures in def2-TZVPD, with no counterpoise correction. ωB97M-V is the main method, and each molecule has the spin that is lowest in it. Open shells are unrestricted, and so is a singlet saddle, pair's complex or molecule with a partly filled d shell, where ωB97X-D3(BJ) finds that lower. Those states were tested for stability only in that functional, from which the others start. The d⁰ molecules of Cr, Ru and Os were tested too, unless a doubt says otherwise, but are taken as open shells only where all four functionals prefer that by 8 kJ/mol or more, since exact exchange favours it. Other singlet molecules are restricted and untested. r²SCAN has no exact exchange, and usually puts barriers too low. Spin–orbit coupling is left out, but for the levels of free O, OH and halogen atoms, which are from separate first-order PBE0 runs in our DFT code.", "thermal_terms": "Ideal gases at 1 bar, of rigid rotors with unscaled harmonic vibrations, each in one conformer. The entropy of modes under about 100 cm⁻¹ is damped by Grimme's formula. All the methods share these terms.", "rates": "Transition-state theory from the free reactants over each saddle, with Eckart's tunnelling. That is in series with their meeting, as hard spheres 5 Å across, and with the products' parting, by detailed balance with such a meeting (or for a single product, with its falling apart at kT/h). They're forward rates, in the limit of high pressure, with any complex in a steady state. An error of 10 kJ/mol changes one eightfold at 300 °C. The shared entropies' error can be tenfold too, and isn't in the spread."}, "known_errors": ["Against measurements on small molecules, ωB97M-V missed three of our five marks. Its reaction enthalpies are off by 7 kJ/mol on average (8%) in 27 cases with no transition metal, which passed, and by 20 (24%) in 14 with one, which missed. Its 16 rates of abstraction are off threefold on average, which passed. Its 12 other rates are off twentyfold, and their changes between like cases by 106%, which missed. The worst are its only two of transition metals: Ti(NMe2)4 with NH3 is ten million times too slow, for no known reason, and Fe(CO)4 with H2, which changes spin, 20,000 times too fast. Its 20 activation energies are off by 7 kJ/mol (42%), which missed. In that order CCSD(T), which lacks that Ti case, is off by 6%, 16%, elevenfold, eightfold and 21%. Four more cases have no calculated rate. Nearly all the rates are of silanes and germanes, and none is of Mo, W, Ru, Rh or Ir, nor of an exchange between centres, a silylation, an addition to an oxo or a transfer of O.", "In 47 random cases with a rate, most of them small, a separate search from other random starts gave one over ten times higher in 1 (2%), by 300,000 times, and over ten times lower in 2.", "DFT refines only the potential's lowest saddle for a stage, unless that fails. "], "molecules": {"Rh(cod)Cp": {"spin": "singlet", "reacting_bonds": ["C–H 1.10 Å, order 0.93"], "charges_e": ["Rh +0.35", "C -0.08"], "dipole_D": 0.19, "symmetry_number": 1}, "H": {"spin": "doublet", "dipole_D": 0.0, "symmetry_number": 1}, "Rh(cyclo[CH2CH2CHCHCH2CHCHCH])Cp": {"spin": "doublet", "charges_e": ["Rh +0.35"], "dipole_D": 0.3, "symmetry_number": 1}, "H2": {"spin": "singlet", "reacting_bonds": ["H–H 0.76 Å, order 1.00"], "dipole_D": 0.0, "symmetry_number": 2}}, "reaction_enthalpy_at_298_K_kJ_mol": {"ωB97M-V": -60.0, "PW6B95-D3(BJ)": -71.1, "PBE0-D3(BJ)": -57.6, "r²SCAN-D4": -76.9, "range": "19.3 kJ/mol, 29% of their mean size", "signs": "agree"}, "of_which_zero_point_kJ_mol": -11.1, "reaction_entropy_at_298_K_J_mol_K": 26.9, "ωB97M-V_reaction_free_energy_at_1_bar_kJ_mol": {"100 °C": -70.2, "200 °C": -73.2, "300 °C": -76.4, "400 °C": -79.6}, "paths": [{"whole_spin": "doublet", "tries": 208, "path": "The lowest found. A lower one may exist.", "stages": [{"saddle_between": "the reactants' complex and the products' complex, by descents on the potential, whose saddle is like this one", "imaginary_mode_cm-1": "1335i", "enthalpy_over_the_free_reactants_at_298_K_kJ_mol": {"ωB97M-V": 14.8, "PW6B95-D3(BJ)": 3.0, "PBE0-D3(BJ)": -0.8, "r²SCAN-D4": -18.8, "range": "33.6 kJ/mol, 359% of their mean size", "signs": "differ"}, "of_which_zero_point_kJ_mol": -6.6, "entropy_at_298_K_J_mol_K": -94.5, "parting": ["C–H 1.28 Å, order 0.56"], "forming": ["H–H 1.02 Å, order 0.41"], "charge_on_the_first_reactants_atoms_e": 0.05, "spin_on_them": 0.52, "structure_Å": "Rh 0.00 0.00 0.00; C -0.80 -1.56 -1.16; H -0.25 -2.49 -0.96; C -0.17 -0.61 -2.00; H 0.82 -0.88 -2.38; C -0.96 0.36 -2.88; H -1.93 -0.08 -3.15; H -0.43 0.50 -3.84; C -1.14 1.72 -2.19; H -2.04 2.25 -2.57; H -0.28 2.36 -2.43; C -1.20 1.58 -0.68; H -0.92 2.50 -0.14; C -2.01 0.65 0.02; H -2.27 0.92 1.05; C -2.97 -0.32 -0.67; H -3.36 0.13 -1.59; H -3.84 -0.48 -0.02; C -2.28 -1.65 -0.95; H -2.81 -2.13 -2.02; H -2.53 -2.42 -0.21; C 2.04 -0.70 0.51; H 2.63 -1.32 -0.16; C 2.06 0.72 0.57; H 2.65 1.39 -0.05; C 1.11 1.11 1.57; H 0.87 2.13 1.85; C 0.61 -0.08 2.21; H -0.11 -0.10 3.03; C 1.17 -1.19 1.56; H 0.98 -2.24 1.78; H -3.27 -2.42 -2.88"}], "lowest_complexes_found": [{"what": "the reactants' complex", "enthalpy_over_the_free_reactants_at_298_K_kJ_mol": {"ωB97M-V": 1.0, "PW6B95-D3(BJ)": -0.9, "PBE0-D3(BJ)": -0.9, "r²SCAN-D4": -1.5, "range": "2.5 kJ/mol, of values near zero", "signs": "too near zero to tell"}, "entropy_at_298_K_J_mol_K": -67.6, "parting": ["C–H 1.10 Å, order 0.94"], "forming": ["H–H 5.24 Å, order 0.00"], "charge_on_the_first_reactants_atoms_e": -0.02, "spin_on_them": 0.03}]}], "rates": {"°C": [100, 200, 300, 400], "log10_rate_constant_cm3_per_molecule_and_s": {"ωB97M-V": [-13.0, -12.5, -12.2, -11.9], "PW6B95-D3(BJ)": [-11.5, -11.3, -11.2, -11.0], "PBE0-D3(BJ)": [-11.1, -11.0, -10.9, -10.8], "r²SCAN-D4": [-9.0, -9.2, -9.4, -9.5], "range": [4.0, 3.3, 2.8, 2.4]}, "ωB97M-V_log10_chance_per_collision": [-4.3, -3.9, -3.6, -3.4], "ωB97M-V_limited_at_300_°C_by": "a saddle", "ωB97M-V_tunnelling_factor_at_the_highest_saddle": [2.9, 2.0, 1.6, 1.4]}, "run_times": ["search over shapes, conformers and spins, with the learned potential OrbMol-v2, 2 runs (30 to 31 atoms): 213 to 242 s each on 16 vCPUs (AMD EPYC).", "ωB97X-D3(BJ) relaxations and vibrations, and single points in four functionals, in PySCF, 2 runs (30 to 31 atoms): 2,997 to 3,659 s each on 16 vCPUs (AMD EPYC).", "ωB97X-D3(BJ) relaxations and vibrations, and single points in four functionals, in PySCF, 2 runs (1 to 2 atoms): 3 to 8 s each on 4 vCPUs (AMD EPYC).", "search over shapes, conformers and spins, with the learned potential OrbMol-v2 (2 atoms): 12 s on 4 vCPUs (Intel Xeon).", "search for a reaction's path, with the learned potential OrbMol-v2, 2 runs (32 atoms): 1,266 to 1,434 s each on 16 vCPUs (AMD EPYC).", "ωB97X-D3(BJ) saddle search and vibrations, and single points in four functionals, in PySCF (32 atoms): 3,825 s on 16 vCPUs (AMD EPYC).", "ωB97X-D3(BJ) relaxation of a complex, its vibrations, and single points in four functionals, in PySCF (32 atoms): 6,590 s on 16 vCPUs (AMD EPYC)."]}